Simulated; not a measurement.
{"property": "local vibrational modes of a defect", "host": "zinc-blende InP", "formula": "InP", "defect": "Mg on a site of In paired with Si on a site of In", "symbol": "Mg_In–Si_In", "charge": "0", "space_group_of_the_host": "F-43m", "series": ["Local modes of Si on a site of In paired with another defect, in zinc-blende InP", "Local modes of Mg_In–Si_In in zinc-blende InP, by charge", "Local modes of Mg_In–Si_In(0) across hosts"], "method": "Every value is calculated by DFT, and not measured, in the plane-wave PAW program VASP 6.6.1, and is in the meta-GGA r²SCAN unless it's under another method's name. The cell has 64 sites, on the lattice of r²SCAN in our DFT code, with a shifted 2×2×2 k-mesh, a cutoff of 500 eV and the PAW files In_d, Mg, P_GW and Si. Each run began with a rough one in PBEsol. The form and spin that it starts from were the lowest at this charge in HSE06, in a search of many sites, shapes and spins in our DFT code, on an earlier build, in which this charge is stable for some Fermi levels. That leaves out states whose carrier spreads into the host's bands. Such a search misses a lower form in about 4% of cases. r²SCAN relaxed that start, and moved each light atom (Si#2 and Mg#1) by ±0.02 Å along three axes. The other force constants began as the perfect supercell's in r²SCAN, with guessed springs for new bonds. Those that a local mode needs were then calculated, by further moves along it, until at least 95% of it lay along calculated moves. That analysis is by our own code. To compare methods, r²SCAN, the screened hybrid HSE06 and the GGAs PBEsol and RPBE were each set to relax the defect in a cell of 64 sites with one k-point, and to move it there along the highest of those modes, up to three (only the highest of a degenerate set), allowing for a small change in their shape. All keep that one lattice. Each method's own would change its values. There is no dispersion term, spin–orbit coupling, temperature or zero-point expansion of the lattice.", "lab_check": "For modes of heavier atoms, r²SCAN passed a check against 45 measured lines in semiconductors, with none in an oxide. It found no mode for one. Its harmonic values of the rest were 2.0% off on average and 9% at worst, and its changes between defects in one host were 8% off, with the right sign in 269 of the 270 that were over 3%. HSE06 was about 2% off, and PBEsol and RPBE 3 to 4% too low. Over both H and heavier atoms, 45 isotope shifts were 4.6% off. Most of the measured lines were read in abstracts, reviews and tables, and no mode in a gap of the host's bands was among them.", "known_error": "No larger cell was tried in this host. In silicon, a cell of this size with this k-mesh mostly gave wavenumbers up to 3% lower than one of 216 sites, and another structure for H beside Pt or Ag. Harder PAW files at 950 eV changed 115 defects' modes by 0.5% on average and 7% at most. Moving every atom changed three defects' by at most 0.2%. A mode near a band's edge can count as local in one cell and not in another, and one can be missed if it's weakly localised, above all in a gap, or if it lies mostly on a displaced neighbour. Under 1,000 cm⁻¹ HSE06's values, which come from its forces, are now and then rough. ", "definitions": "A local mode here lies outside the perfect crystal's phonon bands (over 1% above their top, or in a gap and 2.5% clear of them), and has at least 30% of its kinetic energy on the light atoms and their neighbours. The defect's other atoms may have modes of their own, which are given apart, and only where they were calculated and lie over 2% above the bands. The point group is that of the atoms within about 3 Å of the defect, to 0.05 Å. Modes that it makes degenerate are given as one, at their mean, since the cell's shape and its k-points can split them, and can lower the point group too. Wavenumbers are harmonic unless they're called anharmonic, and are for each element's commonest isotope. Whether a mode shows in infrared absorption or Raman scattering isn't calculated. A light atom's force constants and own wavenumbers are with every other atom held, along its three principal axes, and aren't lines of a spectrum. Its quartiles are those of the wavenumbers among which its kinetic energy along that axis is shared once all atoms move. Inside the host's bands these are rough, since they rest mostly on the perfect crystal's force constants, and are no sharp lines. A small v is a vacancy.", "notes": ["It may have further local modes, whose calculation didn't settle."], "structure_in_r²SCAN": {"shape": "One Mg lies on a 4-fold site of In, with 4 P at 2.51 to 2.60 Å. One Si lies on a 4-fold site of In, with 4 P at 2.28 to 2.32 Å. Those two atoms are 4.13 Å apart.", "point_group": "Cs", "atoms_Å": {"Mg#1": "0.000 0.000 0.000", "Si#2": "2.918 -0.033 -2.917", "P#3": "1.582 -1.317 -1.582", "P#4": "4.266 -1.345 -4.265", "P#5": "1.584 1.325 -4.249", "P#6": "4.250 1.325 -1.583", "P#7": "1.413 1.440 1.499", "P#8": "-1.499 1.439 -1.413", "P#9": "-1.476 -1.455 1.477", "P#10": "1.438 -4.443 -4.392", "P#11": "4.392 -4.443 -1.438", "In#12": "-2.974 0.025 -2.898"}, "largest_force_left_eV/Å": 0.008}, "electrons_in_r²SCAN": {"net_spin_μB": 0, "least_gap_within_one_spin_at_the_k_point_eV": 1.85, "energies_of_other_net_spins_above_it_unrelaxed_with_64_sites_and_one_k_point_eV": {"2 μB": 1.86}}, "top_of_the_host's_phonon_bands_in_r²SCAN": "341 cm⁻¹, from the force constants of a perfect cell of 216 sites. Those lack the long-range field of the longest longitudinal optical waves, which may lie higher, or in a gap. Without that field a gap among the optical bands can also close, and a mode in it then isn't listed.", "local_modes": [{"r²SCAN_wavenumber_cm⁻¹": 427, "degeneracy": 1, "lies": "25% above the host's phonon bands", "motion": "It mainly stretches P#3–Si#2.", "shares_of_its_kinetic_energy": {"Si#2": 0.6, "P#3": 0.28, "P#4": 0.07}, "moves_for_a_longest_of_1": {"Si#2": "0.65 0.38 -0.65", "P#3": "-0.37 -0.37 0.38", "P#4": "-0.21 0.08 0.21", "P#5": "-0.03 -0.10 0.12", "P#6": "-0.12 -0.09 0.03"}, "changes_of_bonds_with_those_moves": {"Si#2–P#3": 1.63, "Si#2–P#4": -0.84, "Si#2–P#6": -0.33, "Si#2–P#5": -0.34, "Mg#1–P#3": -0.26}, "direction_of_Si#2's_move": "13° from a ⟨111⟩ direction", "isotopes_in_r²SCAN": [{"change": "³⁰Si in place of ²⁸Si at Si#2", "wavenumber_cm⁻¹": 419, "shift_cm⁻¹": -8.6}], "by_method_with_64_sites_and_one_k_point_cm⁻¹": {"r²SCAN": 427, "HSE06": 435, "PBEsol": 419, "RPBE": 430}, "methods'_range_as_%_of_their_mean": 3.8}, {"r²SCAN_wavenumber_cm⁻¹": 408, "degeneracy": 1, "lies": "20% above the host's phonon bands", "shares_of_its_kinetic_energy": {"Si#2": 0.58, "P#4": 0.2, "P#5": 0.09, "P#6": 0.08}, "moves_for_a_longest_of_1": {"Mg#1": "-0.01 0.09 0.01", "Si#2": "-0.30 0.92 0.25", "P#3": "-0.03 -0.16 0.04", "P#4": "0.30 -0.37 -0.30", "P#5": "0.19 -0.30 0.13", "P#6": "-0.11 -0.28 -0.17"}, "changes_of_bonds_with_those_moves": {"Si#2–P#3": 0.33, "Si#2–P#4": 1.4, "Si#2–P#6": -0.83, "Si#2–P#5": -0.93}, "direction_of_Si#2's_move": "23° from a ⟨100⟩ direction", "isotopes_in_r²SCAN": [{"change": "³⁰Si in place of ²⁸Si at Si#2", "wavenumber_cm⁻¹": 400, "shift_cm⁻¹": -7.9}], "by_method_with_64_sites_and_one_k_point_cm⁻¹": {"r²SCAN": 409, "HSE06": 417, "PBEsol": 399, "RPBE": 411}, "methods'_range_as_%_of_their_mean": 4.6}, {"r²SCAN_wavenumber_cm⁻¹": 404, "degeneracy": 1, "lies": "18% above the host's phonon bands", "shares_of_its_kinetic_energy": {"Si#2": 0.58, "P#6": 0.19, "P#5": 0.18}, "moves_for_a_longest_of_1": {"Si#2": "-0.70 -0.03 -0.71", "P#3": "0.10 0.01 0.10", "P#4": "0.08 0.02 0.10", "P#5": "0.33 -0.25 0.33", "P#6": "0.34 0.26 0.33"}, "changes_of_bonds_with_those_moves": {"Si#2–P#6": 1.37, "Si#2–P#5": -1.31}, "direction_of_Si#2's_move": "2° from a ⟨110⟩ direction", "isotopes_in_r²SCAN": [{"change": "³⁰Si in place of ²⁸Si at Si#2", "wavenumber_cm⁻¹": 396, "shift_cm⁻¹": -7.8}], "by_method_with_64_sites_and_one_k_point_cm⁻¹": {"r²SCAN": 403, "HSE06": 411, "PBEsol": 392, "RPBE": 408}, "methods'_range_as_%_of_their_mean": 4.7}, {"r²SCAN_wavenumber_cm⁻¹": 368, "degeneracy": 1, "lies": "8% above the host's phonon bands", "shares_of_its_kinetic_energy": {"Mg#1": 0.42, "P#8": 0.23, "P#7": 0.22}, "moves_for_a_longest_of_1": {"Mg#1": "0.71 -0.01 0.70", "P#7": "-0.34 -0.33 -0.43", "P#8": "-0.42 0.34 -0.35", "P#9": "-0.04 0.00 -0.04"}, "changes_of_bonds_with_those_moves": {"Mg#1–P#7": -1.45, "Mg#1–P#8": 1.47}, "direction_of_Mg#1's_move": "1° from a ⟨110⟩ direction", "isotopes_in_r²SCAN": [{"change": "²⁶Mg in place of ²⁴Mg at Mg#1", "wavenumber_cm⁻¹": 362, "shift_cm⁻¹": -5.7}]}, {"r²SCAN_wavenumber_cm⁻¹": 357, "degeneracy": 1, "lies": "5% above the host's phonon bands, but so near them that the longest longitudinal optical waves, which the cell lacks, may reach it", "shares_of_its_kinetic_energy": {"Mg#1": 0.33, "P#9": 0.21, "P#7": 0.11, "P#8": 0.11}, "moves_for_a_longest_of_1": {"Mg#1": "0.31 0.90 -0.30", "Si#2": "-0.01 -0.09 0.02", "P#3": "0.02 -0.03 -0.04", "P#4": "-0.04 -0.01 0.03", "P#5": "-0.05 0.03 -0.03", "P#6": "0.04 0.04 0.04", "P#7": "-0.28 -0.30 -0.29", "P#8": "0.30 -0.31 0.25", "P#9": "-0.35 -0.48 0.37"}, "changes_of_bonds_with_those_moves": {"Si#2–P#6": 0.11, "Si#2–P#5": 0.12, "Mg#1–P#7": -1.02, "Mg#1–P#8": -1.0, "Mg#1–P#9": 1.57, "Mg#1–P#3": 0.14}, "direction_of_Mg#1's_move": "26° from a ⟨100⟩ direction", "isotopes_in_r²SCAN": [{"change": "²⁶Mg in place of ²⁴Mg at Mg#1", "wavenumber_cm⁻¹": 353, "shift_cm⁻¹": -4.3}]}, {"r²SCAN_wavenumber_cm⁻¹": 347, "degeneracy": 1, "lies": "2% above the host's phonon bands, but so near them that the longest longitudinal optical waves, which the cell lacks, may reach it", "shares_of_its_kinetic_energy": {"Mg#1": 0.16, "P#3": 0.12, "P#10": 0.11, "P#11": 0.1, "P#4": 0.09, "P#9": 0.06, "P#7": 0.05, "P#8": 0.05, "P#5": 0.02, "P#6": 0.02}, "moves_for_a_longest_of_1": {"Mg#1": "-0.63 0.40 0.67", "P#3": "0.54 -0.04 -0.56", "P#4": "-0.48 -0.01 0.46", "P#5": "0.10 -0.21 0.24", "P#6": "-0.23 -0.22 -0.08", "P#7": "-0.03 -0.24 -0.43", "P#8": "0.43 -0.21 0.02", "P#9": "0.32 0.31 -0.33", "P#10": "0.21 0.58 0.38", "P#11": "-0.41 0.53 -0.23"}, "changes_of_bonds_with_those_moves": {"Si#2–P#3": -0.59, "Si#2–P#4": -0.57, "Si#2–P#6": -0.3, "Si#2–P#5": -0.33, "Mg#1–P#7": -0.68, "Mg#1–P#8": -0.62, "Mg#1–P#9": -1.08, "Mg#1–P#3": 1.68}, "isotopes_in_r²SCAN": [{"change": "²⁶Mg in place of ²⁴Mg at Mg#1", "wavenumber_cm⁻¹": 346, "shift_cm⁻¹": -1.8}]}, {"r²SCAN_wavenumber_cm⁻¹": 273, "degeneracy": 1, "lies": "in the gap between the host's phonon bands, from 179 to 295 cm⁻¹", "motion": "It's mostly a motion of other atoms, with under a tenth of its kinetic energy on Si#2 and Mg#1.", "shares_of_its_kinetic_energy": {"P#3": 0.27, "P#4": 0.15, "P#9": 0.1, "P#6": 0.09, "P#7": 0.07, "P#8": 0.07, "P#5": 0.07, "Mg#1": 0.05}, "moves_for_a_longest_of_1": {"Mg#1": "-0.26 0.29 0.26", "P#3": "0.42 -0.79 -0.44", "P#4": "0.32 0.58 -0.31", "P#5": "-0.31 0.04 0.38", "P#6": "-0.45 0.09 0.37", "P#7": "0.25 0.33 0.28", "P#8": "-0.27 0.32 -0.26", "P#9": "-0.40 -0.25 0.36", "P#11": "0.03 0.02 0.04"}, "changes_of_bonds_with_those_moves": {"Mg#1–P#7": 0.32, "Mg#1–P#8": 0.32, "Mg#1–P#9": 0.45, "Mg#1–P#3": 1.39}, "isotopes_in_r²SCAN": [{"change": "²⁶Mg in place of ²⁴Mg at Mg#1", "wavenumber_cm⁻¹": 273, "shift_cm⁻¹": -0.5}]}, {"r²SCAN_wavenumber_cm⁻¹": 226, "degeneracy": 1, "lies": "in the gap between the host's phonon bands, from 179 to 295 cm⁻¹", "shares_of_its_kinetic_energy": {"P#3": 0.19, "Mg#1": 0.18, "Si#2": 0.16, "P#4": 0.08, "P#9": 0.04, "P#6": 0.04, "P#5": 0.04}, "moves_for_a_longest_of_1": {"Mg#1": "-0.70 0.32 0.64", "Si#2": "0.61 0.27 -0.57", "P#3": "0.22 0.86 -0.18", "P#4": "0.40 -0.20 -0.39", "P#5": "0.21 0.17 -0.31", "P#6": "0.34 0.19 -0.19", "P#7": "0.06 0.07 0.08", "P#8": "-0.10 0.10 -0.08", "P#9": "-0.27 -0.22 0.26", "In#12": "0.05 0.01 0.02"}, "changes_of_bonds_with_those_moves": {"Si#2–P#3": 0.12, "Mg#1–P#9": -0.15, "Mg#1–P#3": 0.79}, "isotopes_in_r²SCAN": [{"change": "³⁰Si in place of ²⁸Si at Si#2", "wavenumber_cm⁻¹": 225, "shift_cm⁻¹": -1.3}, {"change": "²⁶Mg in place of ²⁴Mg at Mg#1", "wavenumber_cm⁻¹": 224, "shift_cm⁻¹": -1.7}]}, {"r²SCAN_wavenumber_cm⁻¹": 212, "degeneracy": 1, "lies": "in the gap between the host's phonon bands, from 179 to 295 cm⁻¹", "shares_of_its_kinetic_energy": {"Si#2": 0.21, "P#4": 0.12, "P#5": 0.12, "Mg#1": 0.07, "P#6": 0.05, "P#3": 0.04, "P#9": 0.03}, "moves_for_a_longest_of_1": {"Mg#1": "0.33 0.50 -0.25", "Si#2": "-0.32 0.95 -0.02", "P#3": "0.06 0.40 -0.15", "P#4": "-0.36 0.58 0.24", "P#5": "-0.41 0.55 -0.22", "P#6": "-0.03 0.45 0.16", "P#7": "0.13 0.12 0.13", "P#8": "-0.09 0.09 -0.10", "P#9": "0.22 0.16 -0.21"}, "changes_of_bonds_with_those_moves": {"Mg#1–P#7": -0.1, "Mg#1–P#9": 0.28, "Mg#1–P#3": -0.17}, "direction_of_Si#2's_move": "18° from a ⟨100⟩ direction", "isotopes_in_r²SCAN": [{"change": "³⁰Si in place of ²⁸Si at Si#2", "wavenumber_cm⁻¹": 210, "shift_cm⁻¹": -1.5}, {"change": "²⁶Mg in place of ²⁴Mg at Mg#1", "wavenumber_cm⁻¹": 211, "shift_cm⁻¹": -0.5}]}, {"r²SCAN_wavenumber_cm⁻¹": 209, "degeneracy": 1, "lies": "in the gap between the host's phonon bands, from 179 to 295 cm⁻¹", "shares_of_its_kinetic_energy": {"Si#2": 0.2, "P#6": 0.16, "P#5": 0.11, "Mg#1": 0.07, "P#8": 0.03, "P#4": 0.03, "P#3": 0.02, "In#12": 0.02, "P#7": 0.02}, "moves_for_a_longest_of_1": {"Mg#1": "0.37 -0.09 0.49", "Si#2": "-0.65 -0.17 -0.74", "P#3": "-0.23 -0.05 -0.21", "P#4": "-0.16 -0.10 -0.30", "P#5": "-0.44 0.15 -0.53", "P#6": "-0.52 -0.35 -0.57", "P#7": "0.18 0.17 0.19", "P#8": "0.22 -0.20 0.21", "P#9": "-0.05 -0.05 0.06", "In#12": "-0.13 -0.04 -0.09"}, "changes_of_bonds_with_those_moves": {"Mg#1–P#7": -0.14, "Mg#1–P#8": 0.18}, "direction_of_Si#2's_move": "11° from a ⟨110⟩ direction", "isotopes_in_r²SCAN": [{"change": "³⁰Si in place of ²⁸Si at Si#2", "wavenumber_cm⁻¹": 208, "shift_cm⁻¹": -1.4}, {"change": "²⁶Mg in place of ²⁴Mg at Mg#1", "wavenumber_cm⁻¹": 209, "shift_cm⁻¹": -0.4}]}, {"r²SCAN_wavenumber_cm⁻¹": 203, "degeneracy": 1, "lies": "in the gap between the host's phonon bands, from 179 to 295 cm⁻¹", "shares_of_its_kinetic_energy": {"Mg#1": 0.23, "P#8": 0.1, "Si#2": 0.07, "In#12": 0.07, "P#7": 0.07, "P#6": 0.06, "P#5": 0.03}, "moves_for_a_longest_of_1": {"Mg#1": "0.67 -0.14 0.73", "Si#2": "0.33 0.13 0.39", "P#3": "0.14 0.03 0.12", "P#4": "0.08 0.07 0.15", "P#5": "0.25 -0.08 0.19", "P#6": "0.23 0.22 0.33", "P#7": "0.28 0.27 0.27", "P#8": "0.34 -0.34 0.32", "P#9": "-0.01 -0.03 0.07", "In#12": "-0.15 -0.09 -0.17"}, "changes_of_bonds_with_those_moves": {"Mg#1–P#7": -0.26, "Mg#1–P#8": 0.31}, "direction_of_Mg#1's_move": "8° from a ⟨110⟩ direction", "isotopes_in_r²SCAN": [{"change": "³⁰Si in place of ²⁸Si at Si#2", "wavenumber_cm⁻¹": 202, "shift_cm⁻¹": -0.7}, {"change": "²⁶Mg in place of ²⁴Mg at Mg#1", "wavenumber_cm⁻¹": 201, "shift_cm⁻¹": -2.0}]}, {"r²SCAN_wavenumber_cm⁻¹": 201, "degeneracy": 1, "lies": "in the gap between the host's phonon bands, from 179 to 295 cm⁻¹", "shares_of_its_kinetic_energy": {"Mg#1": 0.27, "P#9": 0.08, "Si#2": 0.08, "P#7": 0.06, "P#4": 0.05, "P#5": 0.03, "P#8": 0.02}, "moves_for_a_longest_of_1": {"Mg#1": "0.32 0.94 -0.11", "Si#2": "0.17 -0.46 -0.07", "P#3": "-0.06 0.00 0.09", "P#4": "0.18 -0.30 -0.16", "P#5": "0.16 -0.25 0.10", "P#6": "-0.03 -0.20 -0.09", "P#7": "0.22 0.25 0.23", "P#8": "-0.14 0.16 -0.13", "P#9": "0.30 0.26 -0.28", "In#12": "0.04 0.08 0.04"}, "changes_of_bonds_with_those_moves": {"Mg#1–P#7": -0.25, "Mg#1–P#8": -0.16, "Mg#1–P#9": 0.31, "Mg#1–P#3": 0.13}, "direction_of_Mg#1's_move": "20° from a ⟨100⟩ direction", "isotopes_in_r²SCAN": [{"change": "³⁰Si in place of ²⁸Si at Si#2", "wavenumber_cm⁻¹": 201, "shift_cm⁻¹": -0.6}, {"change": "²⁶Mg in place of ²⁴Mg at Mg#1", "wavenumber_cm⁻¹": 199, "shift_cm⁻¹": -2.3}]}], "light_atoms_in_r²SCAN": [{"atom": "Si#2", "neighbours_Å": {"P#3": 2.284, "P#4": 2.315, "P#6": 2.323, "P#5": 2.323}, "principal_axes": [{"axis": "-0.65 -0.40 0.65", "force_constant_eV/Å²": 12.8, "own_wavenumber_cm⁻¹": 353, "quartiles_cm⁻¹": [230, 430, 430]}, {"axis": "-0.28 0.92 0.28", "force_constant_eV/Å²": 11.7, "own_wavenumber_cm⁻¹": 337, "quartiles_cm⁻¹": [210, 410, 410]}, {"axis": "-0.71 0.00 -0.71", "force_constant_eV/Å²": 11.5, "own_wavenumber_cm⁻¹": 334, "quartiles_cm⁻¹": [210, 400, 400]}]}, {"atom": "Mg#1", "neighbours_Å": {"P#7": 2.513, "P#8": 2.513, "P#9": 2.545, "P#3": 2.596}, "principal_axes": [{"axis": "-0.70 0.01 -0.71", "force_constant_eV/Å²": 7.08, "own_wavenumber_cm⁻¹": 283, "quartiles_cm⁻¹": [200, 210, 370]}, {"axis": "-0.36 -0.87 0.34", "force_constant_eV/Å²": 6.43, "own_wavenumber_cm⁻¹": 270, "quartiles_cm⁻¹": [200, 210, 360]}, {"axis": "-0.62 0.49 0.61", "force_constant_eV/Å²": 5.63, "own_wavenumber_cm⁻¹": 253, "quartiles_cm⁻¹": [150, 230, 320]}]}], "bonds_by_method_with_64_sites_and_one_k_point_Å": {"mean from Si#2 to P#3, P#4, P#6 and P#5": {"r²SCAN": 2.311, "HSE06": 2.312, "PBEsol": 2.318, "RPBE": 2.307}, "mean from Mg#1 to P#7, P#8, P#9 and P#3": {"r²SCAN": 2.541, "HSE06": 2.545, "PBEsol": 2.545, "RPBE": 2.526}}, "host_crystal": {"primitive_cell_Å": ["2.9534 -2.9534 0.0000", "-2.9534 0.0000 -2.9533", "2.9534 2.9534 0.0000"], "supercell_matrices": {"64 sites": [[-2, -4, -2], [-2, 0, 2], [-2, 0, -2]]}}, "run_times": ["r²SCAN relaxation, force constants and local modes, in VASP, in the small cell, on a 2×2×2 k-mesh (64 atoms): 17,515 s on 32 vCPUs (AMD EPYC).", "r²SCAN relaxation and displacements, in VASP, in the small cell (64 atoms): 1,083 s on 16 vCPUs (AMD EPYC).", "HSE06 relaxation and displacements, in VASP, in the small cell (64 atoms): 2,541 s on 32 vCPUs (Intel Xeon).", "PBEsol relaxation and displacements, in VASP, in the small cell (64 atoms): 579 s on 16 vCPUs (AMD EPYC).", "RPBE relaxation and displacements, in VASP, in the small cell (64 atoms): 616 s on 16 vCPUs (AMD EPYC).", "r²SCAN single point at another spin, in VASP, in the small cell (64 atoms): 311 s on 16 vCPUs (AMD EPYC)."]}